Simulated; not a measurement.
{"series": "Pairs of Ca on a site of Ga with a defect on a site of N in wurtzite GaN, at the charge +1", "what_changes": "the partner", "about": "These values are gathered from the members' own records, and the series may have further members that aren't given here. A pair of members is compared in the methods that have both. The methods disagree on it if two put it in opposite orders, each by more than any stated margin, and it's otherwise too close to tell if one is within that margin. Signs are counted likewise. A percentage is null where the mean size is within the margin. Agreement between methods doesn't show that they're right.", "quantities": [{"quantity": "the relaxation volume with the Fermi level tied to the conduction band's edge, in Å³", "methods_and_checks": ["Plane-wave PAW DFT, from supercells' stresses, with each method on its own lattice. Against measurements, and as a share of their mean size, HSE06 missed the volumes of 12 dopants in Si, Ge, GaAs and diamond by 20% on average, the pressure shifts of 16 levels in Si, Ge, GaAs and InP by 19%, and the traceless dipoles of 6 defects in Si and diamond by 26%, with every clear sign right. Most of those levels' shifts are largely the band's own. No other host was checked, and so no oxide or nitride."], "members": [{"member": "As on a site of N", "HSE06": 32.3, "DD-r²SCAN": 31.7, "r²SCAN": 31.9}, {"member": "F on a site of N", "HSE06": 20.0, "DD-r²SCAN": 19.4, "r²SCAN": 19.5}, {"member": "P on a site of N", "HSE06": 30.3, "DD-r²SCAN": 29.8, "r²SCAN": 30.0}, {"member": "S on a site of N", "HSE06": 28.9, "DD-r²SCAN": 28.6, "r²SCAN": 28.3}, {"member": "a vacancy of N", "HSE06": 17.4, "DD-r²SCAN": 17.0, "r²SCAN": 16.7}], "agreement": {"margin": 0.7, "all methods": {"on_each_member's_sign": {"agree": 5, "disagree": 0}, "on_each_pair's_order": {"agree": 10, "disagree": 0}}, "DD-r²SCAN against HSE06": {"on_each_member's_sign": {"agree": 5, "disagree": 0}, "on_each_pair's_order": {"agree": 10, "disagree": 0}, "mean_difference": -0.48, "mean_absolute_difference_as_percent_of_the_mean_size": 1.9, "mean_absolute_difference_in_changes_between_members_as_percent_of_their_mean_size": 2.0}, "r²SCAN against HSE06": {"on_each_member's_sign": {"agree": 5, "disagree": 0}, "on_each_pair's_order": {"agree": 10, "disagree": 0}, "mean_difference": -0.5, "mean_absolute_difference_as_percent_of_the_mean_size": 1.9, "mean_absolute_difference_in_changes_between_members_as_percent_of_their_mean_size": 2.5}}}]}